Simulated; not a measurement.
{"reaction": "TaH3F2 + BH3 → TaH4F + BH2F", "what": "Exchange of ligands in the gas: F on Ta changes places with H on the B of BH3.", "about": "One reaction of two uncharged molecules in the gas. The first is a precursor for atomic layer or chemical vapour deposition, a fragment of one or the product of its earlier exchanges, and the other a co-reactant, etchant, by-product or radical that it may meet. Such reactions run where doses overlap, and are only analogues of those on a surface. The reaction was listed by rule, so the same pair may react faster in another way, and its molecules may never have been made. Each is taken as a monomer, though some, such as BH3 and many of Al's, dimerise. Formulas show which atoms are joined, and no multiple bonds.", "method": {"program": "PySCF 2.15.1, in Gaussian basis sets with density fitting. Elements beyond Kr have scalar-relativistic core potentials, and lighter ones no relativity.", "search": "The learned potential OrbMol-v2 searched each molecule's shapes, conformers and spins. It sought the path from random guesses with the bonds half made, and by drawing the free molecules together, and followed each saddle down on both sides. Isomers of one complex are taken to interconvert freely.", "structures": "The lowest few forms of each molecule and the lowest path's saddles were relaxed in ωB97X-D3(BJ), in def2-TZVP with def2-SVP on C and H. So were that path's intermediates, and the reactants' complex and the deepest one where the potential binds them by over 34 kJ/mol, in one whole spin. That functional also gave the harmonic vibrations (by finite differences), the dipoles, the Mayer bond orders and the Hirshfeld charges, whose free atoms are spherical, spin-restricted Hartree–Fock ones.", "energies": "Single points on those structures in def2-TZVPD, with no counterpoise correction. ωB97M-V is the main method, and each molecule has the spin that is lowest in it. Open shells are unrestricted, and so is a singlet saddle, pair's complex or molecule with a partly filled d shell, where ωB97X-D3(BJ) finds that lower. Those states were tested for stability only in that functional, from which the others start. The d⁰ molecules of Cr, Ru and Os were tested too, unless a doubt says otherwise, but are taken as open shells only where all four functionals prefer that by 8 kJ/mol or more, since exact exchange favours it. Other singlet molecules are restricted and untested. r²SCAN has no exact exchange, and usually puts barriers too low. Spin–orbit coupling is left out, but for the levels of free O, OH and halogen atoms, which are from separate first-order PBE0 runs in our DFT code.", "CCSD(T)": "On restricted Hartree–Fock orbitals with a frozen core, in def2-TZVPP, plus MP2's change on going to def2-QZVPP. It isn't extrapolated to a complete basis. Transition metals' outer s and p shells, and the d shells of Ga to Br and In to I, are correlated in these valence bases with no counterpoise correction, which overbinds their saddles and complexes (by up to 26 kJ/mol, or 39%, in a few tests in MP2).", "thermal_terms": "Ideal gases at 1 bar, of rigid rotors with unscaled harmonic vibrations, each in one conformer. The entropy of modes under about 100 cm⁻¹ is damped by Grimme's formula. All the methods share these terms.", "rates": "Transition-state theory from the free reactants over each saddle, with Eckart's tunnelling. That is in series with their meeting, as hard spheres 5 Å across, and with the products' parting, by detailed balance with such a meeting (or for a single product, with its falling apart at kT/h). They're forward rates, in the limit of high pressure, with any complex in a steady state. An error of 10 kJ/mol changes one eightfold at 300 °C. The shared entropies' error can be tenfold too, and isn't in the spread."}, "known_errors": ["Against measurements on small molecules, ωB97M-V missed three of our five marks. Its reaction enthalpies are off by 7 kJ/mol on average (8%) in 27 cases with no transition metal, which passed, and by 20 (24%) in 14 with one, which missed. Its 16 rates of abstraction are off threefold on average, which passed. Its 12 other rates are off twentyfold, and their changes between like cases by 106%, which missed. The worst are its only two of transition metals: Ti(NMe2)4 with NH3 is ten million times too slow, for no known reason, and Fe(CO)4 with H2, which changes spin, 20,000 times too fast. Its 20 activation energies are off by 7 kJ/mol (42%), which missed. In that order CCSD(T), which lacks that Ti case, is off by 6%, 16%, elevenfold, eightfold and 21%. Four more cases have no calculated rate. Nearly all the rates are of silanes and germanes, and none is of Mo, W, Ru, Rh or Ir, nor of an exchange between centres, a silylation, an addition to an oxo or a transfer of O.", "In 47 random cases with a rate, most of them small, a separate search from other random starts gave one over ten times higher in 1 (2%), by 300,000 times, and over ten times lower in 2.", "DFT refines only the potential's lowest saddle for a stage, unless that fails. "], "molecules": {"TaH3F2": {"spin": "singlet", "reacting_bonds": ["Ta–F 1.86 Å, order 1.06"], "charges_e": ["Ta +0.73"], "dipole_D": 1.31, "symmetry_number": 2}, "BH3": {"spin": "singlet", "reacting_bonds": ["B–H 1.20 Å, order 0.98"], "charges_e": ["B +0.18"], "dipole_D": 0.0, "symmetry_number": 6}, "TaH4F": {"spin": "singlet", "reacting_bonds": ["Ta–H 1.76 Å, order 0.97"], "charges_e": ["Ta +0.68"], "dipole_D": 1.21, "symmetry_number": 1}, "BH2F": {"spin": "singlet", "reacting_bonds": ["B–F 1.32 Å, order 1.21"], "charges_e": ["B +0.26"], "dipole_D": 0.79, "symmetry_number": 2}}, "reaction_enthalpy_at_298_K_kJ_mol": {"ωB97M-V": 80.7, "PW6B95-D3(BJ)": 79.6, "PBE0-D3(BJ)": 81.9, "r²SCAN-D4": 90.4, "CCSD(T)": 88.9, "range": "10.8 kJ/mol, 13% of their mean size", "signs": "agree"}, "of_which_zero_point_kJ_mol": -3.4, "reaction_entropy_at_298_K_J_mol_K": 28.4, "ωB97M-V_reaction_free_energy_at_1_bar_kJ_mol": {"100 °C": 70.1, "200 °C": 67.3, "300 °C": 64.6, "400 °C": 61.8}, "paths": [{"whole_spin": "singlet", "tries": 64, "path": "The lowest found. A lower one may exist.", "stages": [{"no_barrier": "On the potential the free reactants can fall together into the products' complex with no barrier. ωB97X-D3(BJ) single points at 19 places on that approach, from +1 to -84 kJ/mol over those molecules in their lowest spins, show none over 4 kJ/mol, though one between two of them wouldn't show, and that functional and basis tend to bind more than ωB97M-V does."}], "lowest_complexes_found": [{"what": "the reactants' complex", "enthalpy_over_the_free_reactants_at_298_K_kJ_mol": {"ωB97M-V": -178.7, "PW6B95-D3(BJ)": -197.6, "PBE0-D3(BJ)": -199.5, "r²SCAN-D4": -202.7, "range": "24.0 kJ/mol, 12% of their mean size", "signs": "agree"}, "entropy_at_298_K_J_mol_K": -158.6, "parting": ["Ta–F 1.87 Å, order 1.04", "B–H 1.26 Å, order 0.64"], "forming": ["Ta–H 2.03 Å, order 0.32", "B–F 3.14 Å, order 0.00"], "other_bonds_between_the_two": ["Ta–B 2.23 Å, order 0.62", "Ta–H 2.03 Å, order 0.32", "H–B 1.26 Å, order 0.61"], "charge_on_the_first_reactants_atoms_e": 0.07}]}], "rates": {"no_saddle": "The methods enter only by the reaction's free energy, so their agreement says nothing of the rate's error.", "°C": [100, 200, 300, 400], "log10_rate_constant_cm3_per_molecule_and_s": {"ωB97M-V": [-19.2, -16.8, -15.2, -14.0], "PW6B95-D3(BJ)": [-19.0, -16.6, -15.1, -14.0], "PBE0-D3(BJ)": [-19.4, -16.9, -15.3, -14.1], "r²SCAN-D4": [-20.5, -17.8, -16.1, -14.8], "CCSD(T)": [-20.3, -17.7, -15.9, -14.7], "range": [1.5, 1.2, 1.0, 0.8]}, "ωB97M-V_log10_chance_per_collision": [-10.0, -7.6, -6.0, -5.0], "ωB97M-V_limited_at_300_°C_by": "the products' parting, so this is only a ceiling, and the need to line up can make the real rate far lower"}, "doubts": ["Some of these results are doubtful; see the notes after them."], "notes_on_the_results": {"doubts": ["At 100 °C and 1 bar a complex's free energy in ωB97M-V is 119 kJ/mol under both the free reactants' and the products'. So once collisions have cooled it the pair can be held there, and the products may come far more slowly than this rate, which counts only free reactants."]}, "run_times": ["search over shapes, conformers and spins, with the learned potential OrbMol-v2, 4 runs (4 to 6 atoms): 12 to 28 s each on 4 vCPUs (AMD EPYC).", "ωB97X-D3(BJ) relaxations and vibrations, and single points in four functionals, in PySCF, 4 runs (4 to 6 atoms): 14 to 95 s each on 4 vCPUs (AMD EPYC, Intel Xeon).", "search for forms with the ligands in other places, with the learned potential OrbMol-v2, 2 runs (6 atoms): 28 to 30 s each on 4 vCPUs (AMD EPYC).", "ωB97X-D3(BJ) relaxations and vibrations, and single points in four functionals, in PySCF, 2 runs (6 atoms): 62 to 88 s each on 8 vCPUs (Intel Xeon).", "search for a reaction's path, with the learned potential OrbMol-v2 (10 atoms): 184 s on 16 vCPUs (AMD EPYC).", "ωB97X-D3(BJ) single points along a path, in PySCF (10 atoms): 83 s on 8 vCPUs (AMD EPYC).", "ωB97X-D3(BJ) relaxation of a complex, its vibrations, and single points in four functionals, in PySCF (10 atoms): 243 s on 8 vCPUs (AMD EPYC).", "CCSD(T) in a triple-zeta basis, and MP2 in that and a quadruple-zeta one, in PySCF, 4 runs (4 to 6 atoms): 5 to 155 s each on 4 vCPUs (AMD EPYC)."]}